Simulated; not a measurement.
{"material": "amorphous As₃₂S₆₈", "family": "chalcogenide glasses", "design": {"Ge": 0, "As": 32, "Sb": 0, "Si": 0, "Ga": 0, "chalcogens": {"S": 100}}, "nominal_atomic_percent": {"As": 32, "S": 68.0}, "method": "One small cell of this glass, which a learned potential quenched from the melt. r²SCAN-D3 in the DFT code relaxed the atoms without spin, in a cell whose volume the potential had set, and HSE06 was run on the result. A gap lies between a cell's highest filled and lowest empty levels at Γ. The gap without tail states leaves about four orbitals per hundred atoms out of each band. The formation energy is from the elements' crystals, with no correction. The quench is many orders of magnitude faster than any real melt's, and the glass has no hydrogen or pores, so a deposited film may be denser or lighter. This composition may crystallise or unmix when it is really melted. In tests r²SCAN-D3 lowered the potential's resting cells by 20 to 75 meV/atom, so the potential's structures are approximate.", "check_against_measurements": "None of these values has been checked against measurements.", "atoms_in_the_cell": {"As": 26, "S": 56}, "shows_crystalline_order": false, "formation_energy_ev_per_atom": -0.034, "r2scan_gap_ev": 0.763, "r2scan_gap_without_tail_states_ev": 1.924, "hse06_gap_ev": 1.33, "hse06_gap_without_tail_states_ev": 2.542, "relaxation": {"converged": true, "steps": 18, "energy_change_ev": -2.312, "largest_force_left_ev_per_angstrom": 0.052}, "structure_from_the_learned_potential": {"cubic_cell_side_angstrom": 13.094, "positions_angstrom": {"As": [[8.219, 8.053, 1.168], [2.57, 7.161, 6.943], [8.468, 3.355, 6.306], [5.961, 7.327, 8.237], [7.696, 0.856, 8.057], [1.928, 11.864, 6.37], [5.057, 10.029, 11.299], [7.291, 12.771, 3.4], [4.345, 10.431, 7.888], [2.269, 1.526, 10.611], [2.072, 12.594, 2.12], [12.742, 5.5, 5.854], [1.292, 4.901, 0.178], [11.175, 4.816, 8.837], [12.188, 11.27, 8.799], [11.474, 2.523, 4.522], [9.937, 11.991, 4.874], [11.264, 7.944, 8.172], [10.432, 3.553, 1.443], [1.878, 4.543, 9.798], [7.06, 5.215, 2.25], [5.637, 12.126, 0.484], [8.288, 3.136, 12.326], [12.282, 9.443, 11.735], [6.677, 6.066, 11.787], [0.091, 7.56, 1.381]], "S": [[11.369, 4.763, 4.195], [9.989, 11.836, 9.219], [6.578, 2.116, 6.575], [5.942, 4.123, 12.544], [2.629, 5.68, 11.625], [3.783, 10.997, 12.918], [3.089, 1.694, 12.778], [0.94, 9.222, 0.061], [7.967, 5.217, 10.002], [2.917, 4.947, 6.39], [13.047, 12.068, 2.816], [4.47, 3.435, 3.029], [6.199, 4.061, 4.016], [12.594, 3.801, 7.356], [5.955, 11.146, 2.506], [12.483, 6.589, 9.485], [2.513, 0.942, 3.857], [9.34, 12.114, 2.676], [9.496, 2.262, 8.03], [9.23, 2.105, 4.561], [4.181, 12.131, 6.414], [6.95, 10.805, 12.281], [4.101, 8.051, 5.478], [5.159, 6.513, 2.157], [1.556, 4.666, 4.895], [8.368, 6.859, 3.08], [1.41, 0.574, 7.725], [8.418, 2.431, 1.378], [4.466, 1.401, 3.412], [0.513, 2.99, 10.773], [8.673, 6.294, 12.892], [3.584, 3.051, 9.598], [10.491, 8.803, 1.44], [5.808, 7.075, 5.98], [9.712, 8.622, 9.746], [5.546, 7.785, 0.638], [2.01, 6.386, 1.736], [10.674, 3.146, 12.327], [10.721, 10.325, 0.094], [12.962, 11.461, 10.925], [12.488, 0.324, 8.062], [3.795, 6.993, 8.841], [2.048, 10.273, 7.998], [12.477, 6.092, 12.894], [11.753, 1.947, 2.325], [0.299, 10.116, 3.418], [12.555, 9.927, 5.281], [4.775, 11.671, 9.737], [7.865, 1.061, 11.405], [7.745, 11.78, 5.413], [10.09, 6.176, 7.343], [6.569, 5.13, 8.51], [8.86, 10.178, 8.734], [1.371, 1.136, 0.666], [6.564, 1.616, 9.915], [10.535, 9.772, 5.005]]}}, "structure_relaxed_by_dft": {"cubic_cell_side_angstrom": 13.094, "positions_angstrom": {"As": [[7.954, 8.314, 1.083], [2.755, 7.089, 6.761], [8.622, 3.261, 6.091], [6.059, 7.282, 8.362], [7.835, 0.73, 7.9], [2.218, 11.999, 6.321], [4.58, 10.054, 11.391], [7.315, 12.24, 3.594], [4.349, 10.502, 8.137], [1.948, 1.604, 11.077], [2.374, 12.847, 2.426], [13.021, 5.368, 5.64], [1.364, 5.041, 0.596], [11.19, 4.973, 8.559], [12.298, 11.302, 9.023], [11.699, 2.536, 3.963], [10.02, 11.511, 4.968], [11.088, 8.108, 7.992], [9.637, 3.379, 1.478], [1.831, 4.667, 10.184], [6.888, 5.342, 2.348], [5.71, 11.815, 0.7], [7.588, 2.682, 12.416], [12.176, 9.624, 11.775], [6.863, 6.19, 11.528], [12.945, 7.66, 1.536]], "S": [[11.829, 4.785, 3.806], [10.164, 11.943, 9.605], [6.803, 1.912, 6.244], [5.96, 4.143, 12.278], [2.622, 5.847, 11.928], [3.673, 10.975, 0.166], [3.13, 1.993, 13.024], [0.793, 9.133, 0.061], [8.213, 5.256, 9.856], [3.061, 4.842, 6.568], [0.259, 12.072, 2.747], [4.635, 3.35, 2.899], [5.843, 4.443, 4.218], [12.537, 3.768, 7.159], [6.089, 10.6, 2.581], [12.454, 6.775, 9.22], [2.943, 0.92, 4.349], [9.443, 11.942, 2.824], [9.679, 2.031, 7.708], [9.438, 2.167, 4.218], [4.445, 12.191, 6.604], [6.683, 10.543, 12.138], [4.394, 8.163, 5.557], [4.952, 6.447, 2.024], [1.9, 4.465, 4.918], [8.089, 7.154, 3.036], [1.654, 0.48, 7.881], [7.841, 1.871, 1.353], [4.754, 1.381, 3.465], [0.351, 3.24, 11.227], [8.702, 6.761, 12.653], [3.32, 2.922, 9.88], [10.474, 8.814, 1.206], [6.062, 7.157, 6.093], [9.351, 8.717, 9.412], [5.557, 7.618, 0.489], [1.949, 6.673, 2.004], [9.663, 3.412, 12.22], [10.724, 10.56, 0.157], [0.109, 11.545, 11.065], [12.728, 0.222, 7.983], [3.798, 7.152, 8.752], [2.145, 10.151, 7.714], [12.387, 5.942, 0.143], [11.464, 2.111, 1.731], [0.664, 10.146, 3.426], [12.8, 9.863, 5.224], [4.264, 11.814, 9.984], [6.964, 0.917, 11.173], [7.833, 11.095, 5.482], [10.178, 6.275, 6.971], [6.708, 5.102, 8.471], [9.055, 10.551, 8.556], [1.674, 1.605, 1.318], [6.439, 1.784, 9.406], [10.85, 9.376, 4.782]]}}, "run_times": ["a learned potential's quench at 0.5 K/ps in LAMMPS, 4 melts to a run, 4 runs (400 atoms): 6,126 to 6,547 s each on 4 vCPUs (AMD EPYC).", "a learned potential's quench of 6 small cells in LAMMPS (81 atoms): 307 s on 4 vCPUs (AMD EPYC).", "r²SCAN-D3 relaxation, 6 runs (81 to 82 atoms): 85 to 396 s each on 16 vCPUs (AMD EPYC, Intel Xeon).", "r²SCAN-D3 single point, 6 runs (81 to 82 atoms): 8 to 26 s each on 16 vCPUs (AMD EPYC, Intel Xeon).", "HSE06 single point, 6 runs (81 to 82 atoms): 21 to 49 s each on 16 vCPUs (AMD EPYC, Intel Xeon)."]}